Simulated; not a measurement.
{"material": "C2/c YNbO₄(22-1) on C2/c SrGeO₃(10-1)", "family": "junctions of semiconductors and insulators", "design": {"substrate": "SrGeO3", "film": "YNbO4", "fit": 1}, "method": "One abrupt interface between two stoichiometric slabs in vacuum, at 0 K, with the film strained to the substrate. Indices are on the axes of each space group's standard setting. Each crystal was relaxed beforehand in r²SCAN+rVV10 in VASP. The learned potential PET-MAD ranked its faces and endings, and with D3 chose the arrangement, and but for magnetic metals and some other magnets set the film's thinning and inner displacements and each slab's far face, which DFT holds as they are. r²SCAN+rVV10 in our DFT code (PAW, 480 eV, dipole correction) relaxed up to 6 Å on each side of the interface, and the same atoms of each slab alone, for up to three pairs of endings. The values are those of the pair with the highest work of separation less the cost of its two cuts, which is the potential's less what the bare slabs gain in DFT. Band edges are those of the unstrained bulk crystals in HSE06, plus any spin–orbit shift from r²SCAN in VASP, lined up by the atoms' potentials in each slab's middle, and followed to the interface along any field there.", "check_against_measurements": {"summary": "The valence offsets were compared with published measurements on 103 pairs, whatever face was measured, and the conduction offsets on 40, many of them derived from measured gaps. They were 0.91 and 0.93 eV off (root mean square). Half of the valence offsets were within 0.38 eV, but 19 missed by over 1 eV, and the worst by 3.9 eV. Sorted afterwards, those with a face that is said to be made neutral by a partly filled plane, or with a warning of a field, did no better than predicting no change, and those with a gap of over 6 eV were about 1.2 eV off. The work and the dipole are unchecked. About a fifth of the library was added after this comparison: most of its magnets, ordered alloys and semimetals, every crystal of over 24 atoms, and those with Pr, Nd or a noble gas.", "properties": {"valence offset": {"bar": "missed, with a mean error in a change of 0.92 eV, against a bar of 0.35 and 1.76 for predicting no change", "least_change_taken_as_resolved": "0.95 eV"}, "conduction offset": {"bar": "missed, with a mean error in a change of 0.70 eV, against a bar of 0.35 and 1.42 for predicting no change", "least_change_taken_as_resolved": "0.95 eV"}}}, "known_limit": "Our DFT code often warns that a k-mesh, which is shifted off Γ, lacks the crystal's symmetry. For 107 bulk crystals with that warning, the HSE06 gaps were within 0.1 eV of VASP's. Its effect on the slabs is untested.", "warnings": ["Only those faces of SrGeO₃ that have small cells were tried, so it may have one of lower energy.", "Nothing tests how far the two crystals would react in time, or whether this interface could be grown. Other faces, endings or oxygen contents can give very different values."], "caution": "Some of these results are doubtful; see the notes after them.", "substrate": {"formula": "SrGeO3", "space_group": "C2/c", "lattice_lengths_A": [12.496, 7.228, 11.258], "face": "(10-1)", "cells_in_the_ending": 1, "outer_planes_before_relaxing": "O₂, Sr₂Ge₂ at 1.3 Å, O₄ at 1.7 Å, O₂ at 1.9 Å", "on_the_relaxed_bare_face": "each element's outermost atom lies at a depth of 0.0 Å for O, 1.1 Å for Sr and 1.3 Å for Ge", "hse06_gap_eV": 5.27, "r2scan_rvv10_gap_without_spin_orbit_coupling_eV": 4.02, "spin_orbit_coupling_included": true, "bare_ionisation_energy_eV": 8.08, "bare_electron_affinity_eV": 2.81}, "film": {"formula": "YNbO4", "space_group": "C2/c", "lattice_lengths_A": [7.042, 10.927, 5.073], "face": "(22-1)", "cells_in_the_ending": 1, "outer_planes_before_relaxing": "O, O₃ at 1.1 Å, Y₂Nb₂ at 1.7 Å, O₃ at 2.3 Å", "on_the_relaxed_bare_face": "each element's outermost atom lies at a depth of 0.0 Å for O, 1.7 Å for Nb and 1.9 Å for Y", "note": "The lattice lengths are the unstrained crystal's, and the bare levels the strained film's.", "hse06_gap_eV": 5.18, "r2scan_rvv10_gap_without_spin_orbit_coupling_eV": 4.1, "spin_orbit_coupling_included": true, "bare_ionisation_energy_eV": 8.32, "bare_electron_affinity_eV": 3.14}, "fit": "2 cells of YNbO₄(22-1) on 1 of SrGeO₃(10-1), with [102] along [010], in 97.3 Å² and 288 atoms; the film is strained by +3.7% and −5.0% in the plane and +1.8% along its normal", "values": {"valence_offset_eV": 0.29, "conduction_offset_eV": 0.2, "work_of_separation_J_per_m2": 1.12, "shortest_distance_across_A": 2.0, "interface_dipole_eV": 0.53, "alignment": "staggered (type II), with the lower conduction edge in SrGeO₃ and the higher valence edge in YNbO₄"}, "standard_errors": {}, "definitions": {"valence_offset_eV": "The film's valence edge less the substrate's.", "conduction_offset_eV": "The film's conduction edge less the substrate's.", "work_of_separation_J_per_m2": "The energy to part the interface into two relaxed slabs, with the film still strained.", "shortest_distance_across_A": "The shortest distance between an atom of the substrate and one of the film.", "interface_dipole_eV": "How far joining raises the film's levels against the substrate's, from where a common vacuum level puts them."}, "search": ["the learned potential PET-MAD, with D3's dispersion, relaxed 32 placings, and has a work of separation of 1.15 J/m² for this one", "SrGeO₃ ends, before relaxing and in one cell of its face, in O₂, Sr₂Ge₂ at 1.3 Å, O₄ at 1.7 Å, O₂ at 1.9 Å", "YNbO₄ ends, before relaxing and in one cell of its face, in O, O₃ at 1.1 Å, Y₂Nb₂ at 1.7 Å, O₃ at 2.3 Å"], "other_endings": [], "bonding": "shortest distance across 2.00 Å (O–Ge, the film's atom first); contacts within 1.17 times their covalent radii and 0.7 Å of both atoms' shortest: O–Ge 1.0 per nm² at 2.00 Å, Nb–O 1.0 per nm² at 2.29 Å, Y–O 4.1 per nm² at 2.29–2.41 Å, O–Sr 6.2 per nm² at 2.41–3.01 Å", "structure": {"cell_A": [[7.228, 0.0, 0.0], [0.0, 13.456, 0.0], [0.0, 0.0, 56.0]], "symbols": "O O Sr Sr Ge Ge O O O O O O Sr Sr Ge Ge O O O O O O O O Ge Ge Sr Sr O O O O Sr Sr Ge Ge O O O O O O Sr Sr Ge Ge O O O O O O O O Ge Ge Sr Sr O O O O Sr Sr Ge Ge O O O O O O Sr Sr Ge Ge O O O O O O O O Ge Ge Sr Sr O O O O Sr Sr Ge Ge O O O O O O Sr Sr Ge Ge O O O O O O O O Ge Ge Sr Sr O O O O O O Nb Y Y Nb O O O O O O O O Nb Y Y Nb O O O O O O O O Nb Y Y Nb O O O O O O O O Nb Y Y Nb O O O O O O O O Nb Y Y Nb O O O O O O O O Nb Y Y Nb O O O O O O O O Nb Y Y Nb O O O O O O O O Nb Y Y Nb O O O O O O O O Nb Y Y Nb O O O O O O O O Nb Y Y Nb O O O O O O O O Nb Y Y Nb O O O O O O O O Nb Y Y Nb O O O O O O O O Nb Y Y Nb O O O O O O O O Nb Y Y Nb O O O O", "substrate_atoms": 120, "positions_from_the_learned_potential_A": [[2.7, 3.59, 7.3], [0.89, 10.3, 7.3], [1.97, 8.47, 8.44], [1.65, 1.73, 8.44], [3.21, 4.61, 8.54], [0.4, 11.33, 8.53], [5.85, 11.42, 8.83], [4.99, 4.68, 8.82], [6.72, 2.32, 9.06], [4.13, 9.05, 9.06], [2.81, 6.24, 8.94], [0.81, 12.97, 8.92], [5.49, 0.27, 9.99], [5.35, 6.99, 9.98], [4.81, 10.39, 9.86], [6.03, 3.67, 9.86], [1.11, 10.46, 10.0], [2.51, 3.73, 10.0], [0.65, 7.8, 10.6], [2.96, 1.07, 10.6], [4.06, 11.61, 10.81], [6.78, 4.89, 10.81], [5.05, 2.77, 11.09], [5.79, 9.5, 11.09], [0.34, 9.39, 11.21], [3.27, 2.66, 11.21], [1.72, 5.7, 11.48], [1.89, 12.43, 11.47], [6.57, 13.26, 12.05], [4.28, 6.53, 12.05], [0.68, 10.19, 12.69], [2.93, 3.46, 12.69], [5.46, 4.34, 13.19], [5.39, 11.07, 13.19], [6.88, 0.68, 13.49], [3.97, 7.41, 13.49], [2.17, 7.32, 13.64], [1.44, 0.59, 13.64], [3.18, 11.9, 13.83], [0.44, 5.17, 13.83], [6.53, 2.29, 13.98], [4.32, 9.01, 13.98], [1.81, 9.78, 14.79], [1.81, 3.05, 14.79], [1.12, 6.41, 14.79], [2.49, 13.14, 14.79], [4.71, 6.41, 14.79], [6.13, 13.14, 14.79], [4.32, 3.81, 15.61], [6.53, 10.54, 15.61], [0.44, 7.65, 15.76], [3.18, 0.93, 15.76], [1.44, 12.23, 15.95], [2.17, 5.51, 15.95], [3.97, 5.41, 16.1], [6.88, 12.14, 16.1], [5.39, 1.76, 16.39], [5.46, 8.48, 16.39], [2.94, 9.33, 16.93], [0.68, 2.6, 16.93], [4.29, 6.31, 17.53], [6.55, 13.04, 17.53], [1.84, 0.43, 18.07], [1.77, 7.16, 18.07], [3.26, 10.23, 18.36], [0.35, 3.5, 18.36], [5.79, 3.41, 18.51], [5.06, 10.14, 18.51], [6.79, 7.99, 18.7], [4.05, 1.26, 18.7], [2.91, 11.83, 18.86], [0.7, 5.1, 18.86], [5.42, 5.87, 19.67], [5.42, 12.59, 19.67], [4.74, 2.5, 19.67], [6.11, 9.23, 19.67], [1.1, 2.5, 19.67], [2.52, 9.23, 19.67], [0.7, 13.36, 20.48], [2.91, 6.63, 20.48], [4.05, 3.74, 20.63], [6.79, 10.47, 20.63], [5.06, 8.32, 20.82], [5.79, 1.6, 20.82], [0.35, 1.5, 20.97], [3.26, 8.23, 20.97], [1.77, 11.3, 21.27], [1.84, 4.57, 21.27], [6.34, 5.43, 21.91], [4.12, 12.25, 21.85], [0.72, 2.36, 22.41], [2.92, 9.19, 22.34], [5.55, 10.0, 22.97], [5.4, 3.24, 22.91], [6.85, 6.28, 23.31], [3.92, 13.03, 23.36], [2.17, 13.04, 23.82], [1.37, 6.02, 23.26], [3.22, 4.01, 23.57], [0.46, 10.9, 23.76], [6.66, 7.9, 23.82], [4.32, 1.2, 23.78], [1.95, 2.03, 24.49], [1.92, 8.71, 24.4], [1.25, 11.92, 24.92], [2.56, 5.35, 24.43], [4.88, 12.06, 24.51], [6.22, 5.35, 24.74], [4.51, 9.49, 25.12], [6.76, 2.65, 25.21], [0.51, 12.91, 26.15], [3.38, 6.8, 24.72], [1.58, 4.5, 25.66], [2.4, 10.78, 25.61], [4.19, 11.03, 25.88], [7.07, 4.22, 25.83], [5.2, 7.43, 25.98], [5.59, 0.65, 25.93], [5.31, 10.99, 27.29], [6.64, 4.5, 27.49], [1.83, 4.12, 48.7], [4.12, 5.33, 47.55], [2.42, 7.72, 47.74], [5.53, 8.11, 47.47], [3.97, 7.1, 46.98], [5.58, 3.72, 46.81], [0.4, 7.37, 46.82], [2.09, 3.93, 47.01], [0.5, 2.89, 46.57], [3.64, 3.0, 46.22], [1.63, 5.57, 46.16], [6.05, 5.85, 45.82], [3.69, 7.19, 45.1], [0.59, 7.62, 44.64], [5.9, 3.22, 44.68], [1.87, 3.57, 44.16], [0.3, 2.61, 43.94], [2.09, 5.93, 43.91], [3.87, 2.52, 43.91], [5.68, 5.95, 43.95], [4.15, 4.94, 43.58], [0.01, 5.23, 43.22], [5.44, 7.63, 43.16], [2.36, 7.96, 42.67], [7.21, 2.64, 42.12], [4.21, 2.96, 41.63], [2.3, 5.36, 41.61], [5.51, 5.59, 41.27], [3.91, 4.67, 40.95], [5.74, 8.0, 40.9], [0.3, 4.58, 40.88], [2.13, 7.91, 40.83], [0.53, 6.99, 40.5], [3.74, 7.21, 40.16], [1.83, 2.89, 40.14], [6.07, 3.2, 39.66], [3.69, 4.62, 39.11], [0.69, 4.94, 38.62], [6.01, 7.34, 38.6], [2.0, 7.56, 38.25], [0.39, 6.64, 37.94], [2.22, 3.24, 37.88], [4.01, 6.55, 37.87], [5.84, 3.15, 37.81], [4.24, 2.23, 37.49], [0.22, 2.46, 37.15], [5.54, 4.86, 37.13], [2.55, 5.17, 36.64], [0.17, 6.59, 36.1], [4.4, 6.91, 35.61], [2.49, 2.58, 35.59], [5.71, 2.81, 35.24], [4.11, 1.89, 34.93], [5.93, 5.21, 34.87], [0.5, 1.79, 34.85], [2.32, 5.12, 34.8], [0.72, 4.2, 34.48], [3.94, 4.43, 34.14], [2.03, 6.83, 34.12], [6.26, 7.15, 33.63], [3.84, 1.88, 33.09], [0.79, 2.13, 32.58], [6.16, 4.51, 32.62], [2.1, 4.88, 32.18], [0.53, 3.87, 31.93], [2.3, 7.29, 31.83], [4.15, 3.84, 31.84], [5.89, 7.31, 31.83], [4.37, 6.3, 31.48], [0.21, 6.61, 31.06], [5.62, 2.11, 31.02], [2.67, 2.49, 30.63], [0.18, 3.96, 30.12], [4.63, 4.27, 29.65], [2.47, 6.84, 29.55], [5.64, 6.99, 28.92], [4.03, 5.9, 28.86], [5.99, 2.65, 28.85], [0.51, 5.95, 28.93], [2.46, 2.64, 28.76], [0.64, 8.43, 28.11], [3.72, 8.73, 27.97], [2.18, 4.42, 28.52], [3.96, 5.72, 27.12], [1.83, 10.85, 48.7], [4.12, 12.05, 47.55], [2.42, 0.99, 47.74], [5.53, 1.38, 47.47], [3.97, 0.37, 46.98], [5.58, 10.45, 46.81], [0.4, 0.64, 46.82], [2.09, 10.66, 47.01], [0.5, 9.62, 46.57], [3.64, 9.73, 46.22], [1.63, 12.29, 46.16], [6.05, 12.58, 45.82], [3.69, 0.46, 45.1], [0.59, 0.9, 44.64], [5.9, 9.95, 44.68], [1.87, 10.3, 44.16], [0.3, 9.34, 43.94], [2.09, 12.65, 43.91], [3.87, 9.24, 43.91], [5.68, 12.68, 43.95], [4.15, 11.66, 43.58], [0.01, 11.96, 43.22], [5.44, 0.9, 43.16], [2.36, 1.23, 42.67], [7.21, 9.37, 42.12], [4.21, 9.69, 41.63], [2.3, 12.09, 41.61], [5.51, 12.32, 41.27], [3.91, 11.4, 40.95], [5.74, 1.27, 40.9], [0.3, 11.3, 40.88], [2.13, 1.18, 40.83], [0.53, 0.26, 40.5], [3.74, 0.49, 40.16], [1.83, 9.61, 40.14], [6.07, 9.93, 39.66], [3.69, 11.34, 39.11], [0.69, 11.66, 38.62], [6.01, 0.61, 38.6], [2.0, 0.83, 38.25], [0.39, 13.37, 37.94], [2.22, 9.97, 37.88], [4.01, 13.28, 37.87], [5.84, 9.88, 37.81], [4.24, 8.96, 37.49], [0.22, 9.19, 37.15], [5.54, 11.59, 37.13], [2.55, 11.9, 36.64], [0.17, 13.32, 36.1], [4.4, 0.18, 35.61], [2.49, 9.31, 35.59], [5.71, 9.53, 35.24], [4.11, 8.61, 34.93], [5.93, 11.94, 34.87], [0.5, 8.52, 34.85], [2.32, 11.85, 34.8], [0.72, 10.93, 34.48], [3.94, 11.16, 34.14], [2.03, 0.1, 34.12], [6.26, 0.42, 33.63], [3.9, 8.58, 33.06], [0.74, 8.91, 32.58], [6.26, 11.35, 32.47], [2.04, 11.62, 32.1], [0.54, 10.57, 31.7], [2.36, 0.52, 31.77], [4.13, 10.64, 31.84], [5.99, 0.45, 31.8], [4.39, 13.01, 31.57], [0.29, 13.38, 30.82], [5.66, 9.0, 31.06], [2.48, 9.31, 30.67], [0.22, 10.68, 29.83], [4.56, 11.06, 29.72], [2.74, 0.05, 29.37], [5.72, 0.14, 28.56], [4.14, 12.5, 28.56], [5.79, 9.37, 28.83], [0.73, 12.81, 28.55], [2.19, 9.33, 28.78], [0.85, 1.75, 28.22], [3.99, 2.23, 27.76], [2.27, 11.12, 28.3], [3.68, 12.76, 26.73]], "relaxed_positions_A": [[2.7, 3.59, 7.3], [0.89, 10.3, 7.3], [1.97, 8.47, 8.44], [1.65, 1.73, 8.44], [3.21, 4.61, 8.54], [0.4, 11.33, 8.53], [5.85, 11.42, 8.83], [4.99, 4.68, 8.82], [6.72, 2.32, 9.06], [4.13, 9.05, 9.06], [2.81, 6.24, 8.94], [0.81, 12.97, 8.92], [5.49, 0.27, 9.99], [5.35, 6.99, 9.98], [4.81, 10.39, 9.86], [6.03, 3.67, 9.86], [1.11, 10.46, 10.0], [2.51, 3.73, 10.0], [0.65, 7.8, 10.6], [2.96, 1.07, 10.6], [4.06, 11.61, 10.81], [6.78, 4.89, 10.81], [5.05, 2.77, 11.09], [5.79, 9.5, 11.09], [0.34, 9.39, 11.21], [3.27, 2.66, 11.21], [1.72, 5.7, 11.48], [1.89, 12.43, 11.47], [6.57, 13.26, 12.05], [4.28, 6.53, 12.05], [0.68, 10.19, 12.69], [2.93, 3.46, 12.69], [5.46, 4.34, 13.19], [5.39, 11.07, 13.19], [6.88, 0.68, 13.49], [3.97, 7.41, 13.49], [2.17, 7.32, 13.64], [1.44, 0.59, 13.64], [3.18, 11.9, 13.83], [0.44, 5.17, 13.83], [6.53, 2.29, 13.98], [4.32, 9.01, 13.98], [1.81, 9.78, 14.79], [1.81, 3.05, 14.79], [1.12, 6.41, 14.79], [2.49, 13.14, 14.79], [4.71, 6.41, 14.79], [6.13, 13.14, 14.79], [4.32, 3.81, 15.61], [6.53, 10.54, 15.61], [0.44, 7.65, 15.76], [3.18, 0.93, 15.76], [1.44, 12.23, 15.95], [2.17, 5.51, 15.95], [3.97, 5.41, 16.1], [6.88, 12.14, 16.1], [5.39, 1.76, 16.39], [5.46, 8.48, 16.39], [2.94, 9.33, 16.93], [0.68, 2.6, 16.93], [4.29, 6.31, 17.53], [6.55, 13.04, 17.53], [1.84, 0.43, 18.07], [1.77, 7.16, 18.07], [3.26, 10.23, 18.36], [0.35, 3.5, 18.36], [5.79, 3.41, 18.51], [5.06, 10.14, 18.51], [6.79, 7.99, 18.7], [4.05, 1.26, 18.7], [2.91, 11.83, 18.86], [0.7, 5.1, 18.86], [5.42, 5.87, 19.67], [5.42, 12.59, 19.67], [4.74, 2.5, 19.67], [6.11, 9.23, 19.67], [1.1, 2.5, 19.67], [2.52, 9.23, 19.67], [0.7, 13.36, 20.48], [2.91, 6.63, 20.48], [4.05, 3.74, 20.63], [6.79, 10.47, 20.63], [5.06, 8.32, 20.82], [5.79, 1.6, 20.82], [0.35, 1.5, 20.97], [3.26, 8.23, 20.97], [1.77, 11.3, 21.27], [1.84, 4.57, 21.27], [6.35, 5.42, 21.9], [4.12, 12.25, 21.84], [0.72, 2.37, 22.41], [2.91, 9.2, 22.34], [5.54, 10.0, 22.97], [5.4, 3.25, 22.92], [6.85, 6.27, 23.3], [3.92, 13.03, 23.35], [2.16, 13.04, 23.8], [1.37, 6.02, 23.25], [3.21, 4.01, 23.58], [0.46, 10.9, 23.75], [6.67, 7.9, 23.81], [4.32, 1.21, 23.77], [1.96, 2.04, 24.5], [1.91, 8.71, 24.41], [1.24, 11.93, 24.9], [2.57, 5.36, 24.43], [4.88, 12.07, 24.51], [6.21, 5.35, 24.74], [4.51, 9.49, 25.11], [6.76, 2.65, 25.2], [0.51, 12.91, 26.14], [3.38, 6.81, 24.72], [1.58, 4.53, 25.68], [2.39, 10.79, 25.61], [4.18, 11.04, 25.88], [7.06, 4.23, 25.83], [5.22, 7.44, 25.97], [5.58, 0.65, 25.93], [5.3, 10.99, 27.29], [6.64, 4.5, 27.48], [1.83, 4.11, 48.69], [4.12, 5.32, 47.53], [2.42, 7.71, 47.72], [5.53, 8.11, 47.46], [3.97, 7.1, 46.96], [5.58, 3.71, 46.8], [0.4, 7.37, 46.81], [2.09, 3.93, 46.99], [0.5, 2.89, 46.55], [3.64, 3.0, 46.2], [1.63, 5.56, 46.15], [6.05, 5.85, 45.8], [3.69, 7.18, 45.09], [0.59, 7.62, 44.63], [5.9, 3.22, 44.66], [1.87, 3.57, 44.15], [0.3, 2.61, 43.92], [2.09, 5.92, 43.9], [3.87, 2.51, 43.9], [5.68, 5.94, 43.94], [4.15, 4.93, 43.57], [0.01, 5.23, 43.2], [5.44, 7.62, 43.15], [2.36, 7.95, 42.65], [7.21, 2.64, 42.1], [4.21, 2.96, 41.62], [2.3, 5.36, 41.6], [5.51, 5.59, 41.25], [3.91, 4.67, 40.94], [5.74, 7.99, 40.88], [0.3, 4.57, 40.86], [2.13, 7.9, 40.81], [0.53, 6.98, 40.49], [3.74, 7.21, 40.15], [1.83, 2.88, 40.12], [6.07, 3.2, 39.64], [3.69, 4.61, 39.09], [0.69, 4.93, 38.61], [6.01, 7.33, 38.59], [2.0, 7.56, 38.24], [0.39, 6.64, 37.93], [2.22, 3.24, 37.87], [4.01, 6.55, 37.85], [5.84, 3.15, 37.8], [4.24, 2.23, 37.48], [0.22, 2.45, 37.13], [5.54, 4.85, 37.11], [2.55, 5.17, 36.63], [0.17, 6.58, 36.08], [4.4, 6.9, 35.59], [2.49, 2.58, 35.57], [5.71, 2.8, 35.23], [4.11, 1.88, 34.91], [5.93, 5.21, 34.86], [0.5, 1.79, 34.84], [2.32, 5.12, 34.79], [0.72, 4.2, 34.46], [3.94, 4.43, 34.12], [2.03, 6.83, 34.1], [6.26, 7.14, 33.62], [3.86, 1.87, 33.07], [0.79, 2.12, 32.57], [6.16, 4.52, 32.6], [2.1, 4.87, 32.18], [0.53, 3.86, 31.91], [2.3, 7.28, 31.82], [4.15, 3.83, 31.83], [5.88, 7.29, 31.82], [4.36, 6.29, 31.46], [0.21, 6.59, 31.05], [5.63, 2.12, 31.01], [2.67, 2.49, 30.63], [0.19, 3.95, 30.1], [4.62, 4.27, 29.63], [2.46, 6.84, 29.53], [5.63, 6.99, 28.92], [4.02, 5.9, 28.84], [6.0, 2.66, 28.84], [0.5, 5.95, 28.92], [2.47, 2.64, 28.75], [0.64, 8.44, 28.09], [3.73, 8.72, 27.96], [2.19, 4.43, 28.5], [3.97, 5.72, 27.1], [1.83, 10.84, 48.69], [4.12, 12.05, 47.53], [2.42, 0.99, 47.72], [5.53, 1.38, 47.46], [3.97, 0.37, 46.96], [5.58, 10.44, 46.8], [0.4, 0.64, 46.81], [2.09, 10.66, 46.99], [0.5, 9.62, 46.55], [3.64, 9.73, 46.2], [1.63, 12.29, 46.15], [6.05, 12.58, 45.8], [3.69, 0.46, 45.09], [0.59, 0.89, 44.63], [5.9, 9.95, 44.66], [1.87, 10.29, 44.15], [0.3, 9.34, 43.92], [2.09, 12.65, 43.9], [3.87, 9.24, 43.9], [5.68, 12.67, 43.94], [4.15, 11.66, 43.57], [0.01, 11.96, 43.2], [5.44, 0.89, 43.15], [2.36, 1.23, 42.65], [7.21, 9.37, 42.1], [4.21, 9.69, 41.62], [2.3, 12.09, 41.6], [5.51, 12.31, 41.25], [3.91, 11.39, 40.94], [5.74, 1.27, 40.88], [0.3, 11.3, 40.86], [2.13, 1.18, 40.81], [0.53, 0.26, 40.49], [3.74, 0.48, 40.15], [1.83, 9.61, 40.12], [6.07, 9.93, 39.64], [3.69, 11.34, 39.09], [0.69, 11.66, 38.61], [6.01, 0.6, 38.59], [2.0, 0.83, 38.24], [0.39, 13.37, 37.93], [2.22, 9.97, 37.87], [4.01, 13.27, 37.85], [5.84, 9.88, 37.8], [4.24, 8.96, 37.48], [0.22, 9.18, 37.13], [5.54, 11.58, 37.11], [2.55, 11.9, 36.63], [0.17, 13.31, 36.08], [4.4, 0.18, 35.59], [2.49, 9.3, 35.57], [5.71, 9.53, 35.23], [4.11, 8.61, 34.91], [5.93, 11.94, 34.86], [0.5, 8.52, 34.84], [2.32, 11.85, 34.79], [0.72, 10.93, 34.46], [3.94, 11.15, 34.12], [2.03, 0.1, 34.1], [6.26, 0.41, 33.62], [3.91, 8.57, 33.04], [0.74, 8.9, 32.57], [6.26, 11.36, 32.46], [2.05, 11.61, 32.1], [0.54, 10.57, 31.69], [2.36, 0.52, 31.76], [4.13, 10.63, 31.83], [6.0, 0.45, 31.78], [4.39, 13.01, 31.53], [0.29, 13.36, 30.81], [5.67, 9.0, 31.06], [2.49, 9.31, 30.66], [0.24, 10.66, 29.82], [4.57, 11.05, 29.71], [2.74, 0.07, 29.36], [5.72, 0.15, 28.56], [4.14, 12.5, 28.56], [5.8, 9.37, 28.82], [0.73, 12.82, 28.53], [2.2, 9.33, 28.77], [0.86, 1.76, 28.19], [3.99, 2.23, 27.75], [2.28, 11.13, 28.29], [3.68, 12.77, 26.74]], "largest_force_eV_per_A": 0.021}, "notes_on_the_results": {"warnings": ["In the slab of YNbO₄, the elements' potentials have shifted from the bulk's by amounts that differ by 0.25 eV, and their mean places its edges.", "The joined cell has rearranged, moving an atom of O in SrGeO₃ by 1.4 Å, and another search could end elsewhere."]}, "run_times": ["structure search with the learned potential PET-MAD and D3 (288 atoms): 1,086 s on 16 vCPUs (AMD EPYC).", "r²SCAN+rVV10 potentials and edges of a bulk crystal in our DFT code, 2 runs (12 to 30 atoms): 5 to 19 s each on 16 vCPUs (AMD EPYC).", "HSE06 band edges of a bulk crystal in our DFT code (30 atoms): 25 s on 60 vCPUs (Intel Xeon).", "HSE06 band edges of a bulk crystal in our DFT code (12 atoms): 24 s on 16 vCPUs (Intel Xeon).", "r²SCAN+rVV10 relaxation of a slab in our DFT code, 3 runs (120 to 288 atoms): 99 to 883 s each on 16 vCPUs (AMD EPYC, Intel Xeon).", "r²SCAN+rVV10 single point of a slab in our DFT code (288 atoms): 288 s on 60 vCPUs (Intel Xeon).", "r²SCAN+rVV10 single point of a slab in our DFT code, 2 runs (120 to 168 atoms): 69 to 95 s each on 16 vCPUs (AMD EPYC)."]}